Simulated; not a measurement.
{"film": "amorphous In–Ga–Zn oxide (In:Ga:Zn = 5:1:6)", "defect": "one H in an oxygen vacancy", "series": "Single H atoms in oxygen vacancies in amorphous In–Ga–Zn oxide (In:Ga:Zn = 5:1:6), from site to site", "method": "Plane-wave PAW DFT in our DFT code, at the one k-point (¼, ¼, ¼) and at the film's own fixed lattice. r²SCAN found the structures, with the middle of a smooth cutoff at 330 eV in the searches and then at 540 eV. HSE06, DD-PBE0 and HISS are single points at those structures, at 510 eV. DD-PBE0 has 1/ε∞ = 0.256 of exact exchange, by the film's calculated ε∞, and HISS is a double range-separated hybrid. An even number of electrons was relaxed without spin, and then tested for a lower magnetic state in r²SCAN, but in the hybrids only at saddles with a narrow gap. \"HSE06, relaxed\" is no single point, but has each structure converged again in HSE06. At each charge DFT relaxed starting structures about the site, and for a full shell that stayed there a learned potential proposed more. The lowest form at the site was taken, which needn't be the lowest in the cell. Where hops were searched, it then settled, step by step, into any lower minimum that it reaches with its electrons kept, either over less than 0.2 eV or, if that minimum is no hop away, by a way no higher than its lowest hop. Values are for the settled form unless they say otherwise. Only forms with the H on metal were searched, and a hydroxyl beside trapped electrons may lie lower. Further electrons count as the defect's if a metal within 4.2 Å of the H has a good share of them, so their trap may be a new bond beside it. Some starts at −1 moved metals or an O by 1 to 3 Å to make room for one, and how fast such a form arises is unknown. The learned potential followed up only the first round of those starts, and only where that gave a new or lower form. A hop moves an O or H by over 1.5 Å to another site, or changes what an H is bonded to. It keeps any trapped electrons at every minimum and saddle on its way, and in r²SCAN has a barrier back of at least 0.15 eV. Its barrier is r²SCAN's highest saddle over the start, with no zero-point energy or correction for images. Where it has several, those within 0.1 eV of that one were tested too, and some lower ones, as where its prefactor is large. Its rate adds the waiting time over any of them that lengthens the wait by a quarter or more in some method. An untested one may still be the slowest. A rate is along that one way, and counts no time in any minimum but the start. A hop's end may fall further. A single hop may be undone, so these aren't the activation energies of diffusion. Climbing-image nudged elastic bands (NEBs) ran towards the likeliest neighbouring minima. A saddle was sought at each hump, and any that converged was relaxed down both sides, until saddles, or NEBs with no hump, joined the two ends, or a few rounds had run. The lowest hops found are given, with each sort of end in turn. Rates are from harmonic transition-state theory with quantum modes and no thermal expansion, times Skodje and Truhlar's tunnelling factor for a parabolic barrier. A prefactor is one saddle's rate divided by exp(−barrier/kT), so it includes the zero-point energy, which the barrier leaves out. Every method's rate has r²SCAN's prefactor, in which any other mode within 15 cm⁻¹ of zero counts as 15. The modes are the whole cell's, at the lower cutoff. Structures and charges are r²SCAN's. In, Ga and Zn count as bonded to O within 2.65, 2.35 and 2.5 Å, and to H within 2.45, 2.2 and 2.25. A bond to O is broken or made if it passes that by 0.15 Å on both sides. Coordinates are in Å from the O, the vacant site, the H or the middle of two H.", "film's_making": "The film is modelled by 7 cubic, periodic and stoichiometric cells of 162 atoms, with no surface and no hydrogen of their own. A learned potential cooled each from a melt, at 10 K/ps from 1,900 to 700 K, at no pressure. 1 more of this film's cells was dropped for beginning to crystallise. r²SCAN relaxed the cells to zero pressure, though a cube keeps a shear stress of about 1 GPa, and aged them: it put a vacancy (neutral, and +2) or a proton at each O, or a hydride beside each metal atom, relaxed, undid that and relaxed again, and kept any form that was over 0.04 eV lower with no O–O or metal–metal bond. A wider search can still find lower ones. A sputtered or ALD film isn't made so, and its structure may differ.", "known_errors": "At 34 sites r²SCAN's search was repeated with twice the effort and another seed. Of their 50 lowest barriers, 37 stayed within 0.05 eV. The rest moved by a median of 24%, and three several-fold, mostly as the defect began in another form. At the full cutoff and with opposite finite differences, 12 hops' r²SCAN prefactors moved by 0.08 of a decade (root mean square; 20%), but the harmonic approximation itself wasn't tested. Converged again in cells eight times as large, in r²SCAN at the lower cutoff, 61 barriers moved by 0.10 eV (root mean square; 12% of their mean), and most where the defect rearranges the film widely. Nine more had saddles whose filled level lay over r²SCAN's conduction edge or within 0.3 eV of it, and at least four of those ionised. Even with their electrons kept at the defect, the nine fell by 25% on average (17% in HSE06 at those structures), and two by over 75%. At the same structures, 31 r²SCAN barriers differed in VASP by 0.05 eV (root mean square; 6%). Against the RPA at the same structures, 36 barriers of defects with H were on average 12% lower in r²SCAN, and 7 to 8% in HSE06 and DD-PBE0, while HISS's scattered by 12%. For 24 of bare vacancies, the root mean square difference was 5% in HSE06 and DD-PBE0, 10% in r²SCAN and 14% in HISS.", "lab_check": "We found no measured barrier or rate that is known to be this defect's, so these values are unchecked. Models of films' anneals and transistors' drift that were built on like calculations have missed their tests against measurements.", "cell": {"atoms": "In30 Ga6 Zn36 O90", "side_Å": 12.78, "film's_density_g/cm³": 6.14}, "site": "cell 5, site 76 (Zn4), an O that was chosen at random, apart from its cell's others", "charges": [{"charge": "+1", "start": {"vacant_O_site_in_the_perfect_film": {"its_metals_(and_how_many_O_each_has)": "Zn at 1.91 Å (4 O), Zn at 1.93 Å (4 O), Zn at 1.94 Å (4 O), Zn at 1.98 Å (4 O)", "Bader_charge_e": -1.28, "electron's_potential_energy_over_the_mean_at_O_eV": -0.13}, "hydrogen_is": "H on metal", "hydrogen": [{"nearest_O_Å": 2.725, "its_metals": "Zn at 1.74 Å (3 O), Zn at 1.75 Å (3 O), Zn at 1.91 Å (3 O)", "Bader_charge_e": -0.48}]}, "search": "36 relaxations at neighbouring places, 24 NEBs and 35 saddles", "hops": [{"hop": "from H on metal to a hydroxyl", "saddles_on_the_way": 1, "H_moves_Å": [2.31], "film's_change": {"furthest_move": "Zn by 0.42 Å"}, "saddle": {"its_unstable_mode_moves_most": "H", "hydrogen": [{"nearest_O_Å": 1.447, "next_O_Å": 2.51, "between_those_O_Å": 2.91, "nearest_O's_metals": "Ga at 1.92 Å (5 O), Zn at 2.03 Å (4 O), In at 2.20 Å (6 O)", "its_metals": "Zn at 1.73 Å (3 O), Zn at 1.96 Å (3 O), Zn at 2.10 Å (4 O)", "Bader_charge_e": -0.03}], "atoms_within_3.5_Å_of_the_moving_H_xyz": "H 0.00 0.00 0.00; O -0.18 -0.27 -1.41; Zn 0.31 1.60 0.57; Zn -0.67 -0.57 1.75; Zn 1.30 -1.47 -0.73; O -2.04 -1.35 0.54; Ga -1.54 -1.60 -1.20; O -1.58 1.96 -0.27; O 1.66 2.21 -0.76; Zn 2.20 -0.12 2.07; In -1.43 1.28 -2.35; O 0.03 -2.91 -0.90; O 2.43 -1.71 0.92; O 2.67 -0.47 -1.72; O -2.26 0.49 2.32; In -3.21 0.63 0.29; Zn 1.72 1.28 -2.58; O -2.90 -0.22 -1.79", "imaginary_wavenumber_cm⁻¹": 1241}, "end": {"hydrogen_is": "a hydroxyl", "hydrogen": [{"nearest_O_Å": 0.98, "next_O_Å": 1.95, "between_those_O_Å": 2.75, "nearest_O's_metals": "Ga at 1.99 Å (5 O), Zn at 2.11 Å (4 O), In at 2.27 Å (6 O)", "Bader_charge_e": 0.55}], "trapped_electrons": {"of_the_highest_filled_level": "Zn with 3 O has 14% (and gains 0.42 e), Zn with 3 O has 13% (and gains 0.40 e), Zn with 3 O has 12% (and gains 0.35 e)", "closest_of_those_metals": "Zn–Zn at 2.59 Å, against 3.22 in the perfect film"}}, "end_over_the_start_eV": {"r²SCAN": 0.5, "HSE06": 0.46, "DD-PBE0": 0.47, "HISS": 0.66, "HSE06, relaxed": 0.42}, "barrier_eV": {"r²SCAN": 1.45, "HSE06": 1.58, "DD-PBE0": 1.61, "HISS": 1.89, "HSE06, relaxed": 1.57}, "barrier's_range_across_methods": {"eV": 0.44, "percent_of_their_mean": 27}, "zero-point_change_eV": -0.07, "rates": {"100 °C": {"prefactor_THz": 190.0, "log10_of_the_rate_per_second": {"r²SCAN": -5.3, "HSE06": -7.1, "DD-PBE0": -7.4, "HISS": -11.2, "HSE06, relaxed": -6.9}, "range_in_decades": 5.9, "H's_rate_over_D's": 3.3}, "250 °C": {"prefactor_THz": 71.0, "log10_of_the_rate_per_second": {"r²SCAN": -0.1, "HSE06": -1.4, "DD-PBE0": -1.6, "HISS": -4.3, "HSE06, relaxed": -1.3}, "range_in_decades": 4.2, "H's_rate_over_D's": 2.0}, "400 °C": {"prefactor_THz": 50.0, "log10_of_the_rate_per_second": {"r²SCAN": 2.8, "HSE06": 1.8, "DD-PBE0": 1.7, "HISS": -0.4, "HSE06, relaxed": 1.9}, "range_in_decades": 3.3, "H's_rate_over_D's": 1.7}}}, {"hop": "from H on metal to a hydroxyl", "saddles_on_the_way": 1, "H_moves_Å": [2.1], "film's_change": {"furthest_move": "Zn by 0.78 Å", "move_over_0.5_Å": "1 Zn", "bonds_broken": "1 Zn–O", "bonds_made": "1 Zn–O"}, "saddle": {"its_unstable_mode_moves_most": "H", "hydrogen": [{"nearest_O_Å": 1.528, "its_metals": "Zn at 1.73 Å (3 O), Zn at 1.84 Å (3 O)", "Bader_charge_e": -0.09}], "atoms_within_3.5_Å_of_the_moving_H_xyz": "H 0.00 0.00 0.00; O 1.12 1.00 0.27; Zn 0.14 -1.66 0.47; Zn -1.32 0.45 -1.20; O -1.74 1.99 0.11; O 0.03 1.11 -2.48; In 0.12 2.63 1.04; O 0.63 -1.50 2.49; In 2.01 1.46 -1.69; Zn 2.98 0.05 0.65; O 0.77 -2.94 -0.83; Zn -2.58 -1.80 0.37; O 2.87 -0.62 -1.21; Zn -0.39 -2.47 -2.42", "imaginary_wavenumber_cm⁻¹": 1099}, "end": {"hydrogen_is": "a hydroxyl", "hydrogen": [{"nearest_O_Å": 0.98, "next_O_Å": 2.65, "between_those_O_Å": 3.01, "nearest_O's_metals": "In at 2.11 Å (5 O), Zn at 2.23 Å (5 O), In at 2.31 Å (6 O)", "Bader_charge_e": 0.5}], "trapped_electrons": {"of_the_highest_filled_level": "Zn with 3 O has 13% (and gains 0.46 e), Zn with 3 O has 12% (and gains 0.39 e), Zn with 3 O has 11% (and gains 0.34 e)", "closest_of_those_metals": "Zn–Zn at 2.46 Å, against 3.22 in the perfect film"}}, "end_over_the_start_eV": {"r²SCAN": 0.45, "HSE06": 0.38, "DD-PBE0": 0.38, "HISS": 0.49, "HSE06, relaxed": 0.37}, "barrier_eV": {"r²SCAN": 1.47, "HSE06": 1.55, "DD-PBE0": 1.57, "HISS": 1.76, "HSE06, relaxed": 1.54}, "barrier's_range_across_methods": {"eV": 0.29, "percent_of_their_mean": 18}, "zero-point_change_eV": -0.05, "rates": {"100 °C": {"prefactor_THz": 120.0, "log10_of_the_rate_per_second": {"r²SCAN": -5.7, "HSE06": -6.8, "DD-PBE0": -7.1, "HISS": -9.7, "HSE06, relaxed": -6.8}, "range_in_decades": 3.9, "H's_rate_over_D's": 2.9}, "250 °C": {"prefactor_THz": 59.0, "log10_of_the_rate_per_second": {"r²SCAN": -0.4, "HSE06": -1.1, "DD-PBE0": -1.3, "HISS": -3.2, "HSE06, relaxed": -1.1}, "range_in_decades": 2.8, "H's_rate_over_D's": 1.9}, "400 °C": {"prefactor_THz": 45.0, "log10_of_the_rate_per_second": {"r²SCAN": 2.7, "HSE06": 2.1, "DD-PBE0": 1.9, "HISS": 0.5, "HSE06, relaxed": 2.1}, "range_in_decades": 2.2, "H's_rate_over_D's": 1.7}}}, {"hop": "H moves among the metals", "saddles_on_the_way": 1, "H_moves_Å": [3.47], "film's_change": {"furthest_move": "Zn by 0.49 Å", "bonds_made": "1 Zn–O"}, "saddle": {"its_unstable_mode_moves_most": "H", "hydrogen": [{"nearest_O_Å": 2.367, "its_metals": "Zn at 1.66 Å (3 O), Zn at 2.08 Å (3 O)", "Bader_charge_e": -0.43}], "atoms_within_3.5_Å_of_the_moving_H_xyz": "H 0.00 0.00 0.00; Zn -0.18 0.11 1.65; Zn 1.29 -1.22 -1.08; O 1.70 0.72 -1.48; In 0.58 2.32 -0.65; O 1.45 -1.89 0.78; O -2.08 0.67 1.34; O -1.25 1.75 -1.68; Zn -2.69 1.06 -0.45; Ga -0.12 -2.67 1.35; O -0.99 -1.56 2.54; O 1.21 0.79 2.85; Zn -2.25 -2.02 -1.09; O -1.03 -3.09 -0.23; Zn 2.48 1.44 1.63; Zn -0.95 0.53 -3.24; O -0.64 3.32 0.82", "imaginary_wavenumber_cm⁻¹": 197}, "end": {"hydrogen_is": "H on metal", "hydrogen": [{"nearest_O_Å": 2.441, "its_metals": "Zn at 1.67 Å (3 O), In at 1.85 Å (5 O), Zn at 2.05 Å (3 O)", "Bader_charge_e": -0.45}]}, "end_over_the_start_eV": {"r²SCAN": 1.19, "HSE06": 1.17, "DD-PBE0": 1.17, "HISS": 1.19, "HSE06, relaxed": 1.16}, "barrier_eV": {"r²SCAN": 1.53, "HSE06": 1.52, "DD-PBE0": 1.52, "HISS": 1.58, "HSE06, relaxed": 1.52}, "barrier's_range_across_methods": {"eV": 0.06, "percent_of_their_mean": 4}, "zero-point_change_eV": -0.02, "rates": {"100 °C": {"prefactor_THz": 16.0, "log10_of_the_rate_per_second": {"r²SCAN": -7.4, "HSE06": -7.4, "DD-PBE0": -7.4, "HISS": -8.1, "HSE06, relaxed": -7.4}, "range_in_decades": 0.8, "H's_rate_over_D's": 1.4}, "250 °C": {"prefactor_THz": 14.0, "log10_of_the_rate_per_second": {"r²SCAN": -1.5, "HSE06": -1.5, "DD-PBE0": -1.5, "HISS": -2.1, "HSE06, relaxed": -1.5}, "range_in_decades": 0.6, "H's_rate_over_D's": 1.3}, "400 °C": {"prefactor_THz": 14.0, "log10_of_the_rate_per_second": {"r²SCAN": 1.7, "HSE06": 1.7, "DD-PBE0": 1.7, "HISS": 1.3, "HSE06, relaxed": 1.7}, "range_in_decades": 0.4, "H's_rate_over_D's": 1.2}}}]}], "note_on_the_runs": "A run of rough relaxations has up to four, with the time of all and the steps of the longest.", "run_times": ["rough r²SCAN relaxations of a search, in our DFT code, 9 runs (162 atoms): 210 to 518 s each on 8 vCPUs (AMD EPYC, Intel Xeon).", "rough r²SCAN bands, with their saddles and descents, in our DFT code, 24 runs (162 atoms): 275 to 1,391 s each on 8 vCPUs (AMD EPYC, Intel Xeon).", "r²SCAN saddle search and single point, in our DFT code, 3 runs (162 atoms): 182 to 234 s each on 8 vCPUs (AMD EPYC).", "single points in HSE06, DD-PBE0, HISS, with the search for lower states, in our DFT code, 5 runs (162 atoms): 36 to 43 s each on one H200.", "HSE06 saddle search and single point, in our DFT code, 3 runs (162 atoms): 26 to 28 s each on one H200.", "r²SCAN relaxation and single point, in our DFT code, 3 runs (162 atoms): 169 to 232 s each on 8 vCPUs (AMD EPYC, Intel Xeon).", "single points in HSE06, DD-PBE0, HISS, with the search for lower states, in our DFT code (162 atoms): 39 s on one H100.", "HSE06 relaxation and single point, in our DFT code, 3 runs (162 atoms): 21 to 28 s each on one H200.", "the whole cell's rough r²SCAN force constants, by finite differences, in our DFT code, 4 runs (162 atoms): 144 to 183 s each on one H200."]}